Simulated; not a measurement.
{"material": "P-3m1 Ta₂C(01-11) on P4₂/mnm MnO₂(100)", "family": "metals on semiconductors and insulators", "design": {"substrate": "MnO2", "film": "Ta2C", "fit": 1}, "method": "One abrupt interface between two stoichiometric slabs in vacuum, at 0 K, with the film strained to the substrate. Indices are on the axes of each space group's standard setting. Each crystal was relaxed beforehand in r²SCAN+rVV10 in VASP. The learned potential PET-MAD ranked its faces and endings, and with D3 chose the arrangement, and but for magnetic metals and some other magnets set the film's thinning and inner displacements and each slab's far face, which DFT holds as they are. r²SCAN+rVV10 in our DFT code (PAW, 480 eV, dipole correction) relaxed up to 6 Å on each side of the interface, and the same atoms of each slab alone, for up to three pairs of endings. The values are those of the pair with the highest work of separation less the cost of its two cuts, which is the potential's less what the bare slabs gain in DFT. Band edges are those of the unstrained bulk crystals in HSE06, plus any spin–orbit shift from r²SCAN in VASP, lined up by the atoms' potentials in each slab's middle, and followed to the interface along any field there.", "check_against_measurements": {"summary": "The barriers were compared with published measurements on 249 pairs, whatever face was measured and with a pair's two barriers related by its measured gap, and were 0.45 eV off for electrons and 0.53 for holes (root mean square), with the largest misses on wide gaps. Their differences between two substrates under one metal beat predicting none, though for electrons only narrowly without the gaps of over 5 eV, but those between two metals on one substrate didn't: they were 0.44 eV off against 0.38, though 70% of those measured at 0.2 eV or more had the right sign. The works were compared with those of 62 pairs, mostly from liquid drops on ceramics or glass and then raised by 28% (the median by which the solid metals' calculated surface energies exceed their liquids' measured surface tensions), and were 0.76 J/m² too high on average, most of all on nitrides, SiC and diamond, and their differences were worse than predicting none (1.04 against 0.54 J/m²). The dipole is unchecked. Where two metals' barriers were calculated to differ by 0.65 eV or more, the measured difference was typically a third of that, so a ranking of metals is the calculation's, and may not hold in real contacts. The 25 electron barriers that were calculated at 0.6 eV or less, with 1.5 eV or more for holes, were 0.5 eV too low on average. About a fifth of the library was added after this comparison: most of its magnets, ordered alloys and semimetals, every crystal of over 24 atoms, and those with Pr, Nd or a noble gas. Eleven electron barriers with those metals, seven of them Cr's, were then 0.77 eV off, or 0.43 without Cr on BN, which was 2.2 eV too low. Three more were stopped unfinished.", "properties": {"electron barrier": {"bar": "missed, with an error in a change of substrate of 0.63 eV, against a bar of 0.40 and 1.31 for predicting no change", "least_change_taken_as_resolved": "0.65 eV"}, "hole barrier": {"bar": "missed, with an error in a change of substrate of 0.80 eV, against a bar of 0.40 and 1.71 for predicting no change", "least_change_taken_as_resolved": "0.8 eV"}}, "failed": {"a barrier's change between two metals on one substrate": "an error of 0.44 eV, against a bar of 0.40 and 0.38 for predicting no change", "work of separation": "an error in a change of 1.04 J/m², against a bar of 0.45 and 0.54 for predicting no change"}}, "known_limit": "Against measurements of liquid metals on crystals with a gap, this method's works of separation did worse than predicting no change. They are those of ideal, clean faces, and can be many times the measured ones, above all on diamond, SiC and nitrides.", "warnings": ["HSE06 can miss a magnet's gap by over 1 eV. It makes those of iron(III)'s and chromium(III)'s oxides too wide, and those of manganese(II)'s compounds too narrow.", "Nothing tests how far the two crystals would react in time, or whether this interface could be grown. Other faces, endings or oxygen contents can give very different values."], "caution": "Some of these results are doubtful; see the notes after them.", "substrate": {"formula": "MnO2", "space_group": "P4_2/mnm", "lattice_lengths_A": [4.381, 4.381, 2.862], "face": "(100)", "cells_in_the_ending": 1, "outer_planes_before_relaxing": "O, Mn at 0.9 Å, O at 1.7 Å, O at 2.2 Å", "on_the_relaxed_bare_face": "each element's outermost atom lies at a depth of 0.0 Å for O and 0.9 Å for Mn", "space_group_note": "The group is that without the spins. The cell was relaxed in a magnetic order of lower symmetry.", "hse06_gap_eV": 1.77, "r2scan_rvv10_gap_without_spin_orbit_coupling_eV": 0.38, "spin_orbit_coupling_included": false, "bare_ionisation_energy_eV": 8.59, "bare_electron_affinity_eV": 6.81}, "film": {"formula": "Ta2C", "space_group": "P-3m1", "lattice_lengths_A": [3.103, 3.103, 4.935], "face": "(01-11)", "cells_in_the_ending": 1, "outer_planes_before_relaxing": "TaC, Ta at 0.4 Å, TaC at 2.5 Å, Ta at 2.7 Å", "on_the_relaxed_bare_face": "each element's outermost atom lies at a depth of 0.0 Å for C and 0.0 Å for Ta", "note": "The lattice lengths are the unstrained crystal's, and the bare levels the strained film's.", "bare_work_function_eV": 4.48}, "fit": "3 cells of Ta₂C(01-11) on 4 of MnO₂(100), with [11-2-3] along [001], in 50.2 Å² and 165 atoms; the film is strained by +0.4% and −4.5% in the plane and +1.7% along its normal", "values": {"electron_barrier_eV": 0.12, "hole_barrier_eV": 1.66, "work_of_separation_J_per_m2": 4.44, "shortest_distance_across_A": 1.99, "interface_dipole_eV": -2.45}, "standard_errors": {"electron_barrier_eV": 0.2, "hole_barrier_eV": 0.2, "interface_dipole_eV": 0.2}, "definitions": {"electron_barrier_eV": "The substrate's conduction edge less the Fermi level.", "hole_barrier_eV": "The Fermi level less the substrate's valence edge.", "work_of_separation_J_per_m2": "The energy to part the interface into two relaxed slabs, with the film still strained.", "shortest_distance_across_A": "The shortest distance between an atom of the substrate and one of the film.", "interface_dipole_eV": "How far joining raises the film's levels against the substrate's, from where a common vacuum level puts them.", "standard_errors": "Rough allowances for tied endings, a field in a slab, charge in r²SCAN's bands or a semimetal's gap on the k-mesh. They aren't statistical, and leave out the method's own error."}, "search": ["the learned potential PET-MAD, with D3's dispersion, relaxed 32 placings, and has a work of separation of 2.71 J/m² for this one", "MnO₂ ends, before relaxing and in one cell of its face, in O, Mn at 0.9 Å, O at 1.7 Å, O at 2.2 Å", "Ta₂C ends, before relaxing and in one cell of its face, in TaC, Ta at 0.4 Å, TaC at 2.5 Å, Ta at 2.7 Å", "the potential has no spin, and was given Ge in place of Mn"], "other_endings": [], "bonding": "shortest distance across 1.99 Å (Ta–O, the film's atom first); contacts within 1.17 times their covalent radii and 0.7 Å of both atoms' shortest: Ta–O 19.9 per nm² at 1.99–2.29 Å", "magnetism": ["bulk MnO₂ is antiferromagnetic, with 2.7 µB on Mn, which came lowest from 7 collinear starts in VASP's r²SCAN before it was relaxed, by 5 meV for each magnetic atom; longer and non-collinear orders weren't tried, and the real crystal's may differ", "in our DFT code's spheres, which differ from VASP's, its magnetic atoms nearest the interface have 3.0 to 3.5 µB on Mn, against 2.4 µB on Mn at the bare face; inside the slab they have 2.4 µB on Mn", "MnO₂'s cells are counted as magnetic ones, and its slab's moments needn't cancel", "with spins started as in the bulk, the joined cell has 5.5 µB, and its parts 0.0"], "moments_of_the_structures_atoms_bohr_magnetons": [-0.03, -2.41, -0.03, 0.04, 2.38, 0.05, -0.04, -2.4, -0.05, 0.05, 2.4, 0.05, -0.05, -2.4, -0.05, 0.05, 2.4, 0.05, -0.05, -2.39, -0.05, 0.05, 2.41, 0.03, -0.04, -2.25, -0.0, 0.07, 3.03, 0.03, -0.03, -2.41, -0.03, 0.04, 2.38, 0.05, -0.04, -2.4, -0.05, 0.05, 2.4, 0.05, -0.05, -2.4, -0.05, 0.05, 2.4, 0.05, -0.05, -2.39, -0.05, 0.05, 2.42, 0.03, -0.05, -2.24, -0.01, 0.07, 3.03, 0.03, -0.03, -2.41, -0.03, 0.04, 2.38, 0.05, -0.04, -2.4, -0.05, 0.05, 2.4, 0.05, -0.05, -2.4, -0.05, 0.05, 2.4, 0.05, -0.05, -2.39, -0.04, 0.05, 2.41, 0.02, -0.05, -2.3, -0.04, 0.13, 3.5, 0.02, -0.03, -2.41, -0.03, 0.04, 2.38, 0.05, -0.04, -2.4, -0.05, 0.05, 2.4, 0.05, -0.05, -2.4, -0.05, 0.05, 2.4, 0.05, -0.05, -2.39, -0.04, 0.05, 2.42, 0.03, -0.05, -2.27, -0.01, 0.01, 3.3, 0.01, 0.0, -0.0, 0.0, -0.0, 0.0, 0.0, -0.0, -0.0, 0.0, -0.0, 0.0, 0.0, 0.0, 0.0, 0.01, -0.0, -0.0, 0.0, -0.0, -0.0, 0.0, -0.0, 0.0, 0.0, 0.0, 0.0, 0.0, 0.0, 0.01, -0.01, -0.0, -0.0, 0.0, -0.0, -0.0, -0.0, -0.0, -0.0, 0.0, 0.0, 0.0, 0.01, -0.0, 0.02, 0.0], "structure": {"cell_A": [[-5.725, 0.0, 0.0], [-2.862, -8.762, 0.0], [0.0, 0.0, 48.0]], "symbols": "O Mn O O Mn O O Mn O O Mn O O Mn O O Mn O O Mn O O Mn O O Mn O O Mn O O Mn O O Mn O O Mn O O Mn O O Mn O O Mn O O Mn O O Mn O O Mn O O Mn O O Mn O O Mn O O Mn O O Mn O O Mn O O Mn O O Mn O O Mn O O Mn O O Mn O O Mn O O Mn O O Mn O O Mn O O Mn O O Mn O O Mn O O Mn O O Mn O O Mn O Ta C Ta Ta C Ta Ta C Ta Ta C Ta Ta C Ta Ta C Ta Ta C Ta Ta C Ta Ta C Ta Ta C Ta Ta C Ta Ta C Ta Ta C Ta Ta C Ta Ta C Ta", "substrate_atoms": 120, "positions_from_the_learned_potential_A": [[-5.73, -1.59, 7.17], [-4.3, -2.12, 8.14], [-5.72, -3.19, 8.91], [-4.29, -0.93, 9.54], [-5.72, -4.38, 10.35], [-4.29, -3.53, 11.2], [-5.73, -1.34, 11.71], [-4.29, -2.19, 12.56], [-5.72, -3.05, 13.42], [-4.29, -0.86, 13.9], [-5.72, -4.38, 14.75], [-4.29, -3.52, 15.61], [-5.72, -1.33, 16.09], [-4.29, -2.19, 16.94], [-5.72, -3.05, 17.8], [-4.29, -0.86, 18.28], [-5.72, -4.38, 19.14], [-4.29, -3.52, 19.99], [-5.72, -1.33, 20.47], [-4.29, -2.19, 21.33], [-5.72, -3.05, 22.18], [-4.29, -0.86, 22.66], [-5.72, -4.38, 23.52], [-4.3, -3.53, 24.39], [-5.72, -1.31, 25.04], [-4.22, -2.26, 25.76], [-5.72, -3.07, 26.66], [-4.21, -0.93, 27.3], [-5.7, -4.4, 27.86], [-4.28, -3.82, 28.89], [-2.86, -1.59, 7.17], [-1.43, -2.12, 8.14], [-2.86, -3.19, 8.91], [-1.43, -0.93, 9.54], [-2.86, -4.38, 10.35], [-1.43, -3.53, 11.2], [-2.86, -1.34, 11.71], [-1.43, -2.19, 12.56], [-2.86, -3.05, 13.42], [-1.43, -0.86, 13.9], [-2.86, -4.38, 14.75], [-1.43, -3.52, 15.61], [-2.86, -1.33, 16.09], [-1.43, -2.19, 16.94], [-2.86, -3.05, 17.8], [-1.43, -0.86, 18.28], [-2.86, -4.38, 19.14], [-1.43, -3.52, 19.99], [-2.86, -1.33, 20.47], [-1.43, -2.19, 21.33], [-2.86, -3.05, 22.18], [-1.43, -0.86, 22.66], [-2.86, -4.38, 23.52], [-1.42, -3.54, 24.38], [-2.85, -1.28, 24.91], [-1.47, -2.26, 25.74], [-2.84, -3.05, 26.6], [-1.44, -0.95, 27.38], [-2.82, -5.13, 28.54], [-6.98, -4.06, 29.11], [-5.73, -5.97, 7.17], [-4.3, -6.5, 8.14], [-5.72, -7.58, 8.91], [-4.29, -5.31, 9.54], [-2.86, -0.0, 10.35], [-4.29, -7.91, 11.2], [-5.73, -5.72, 11.71], [-4.29, -6.57, 12.56], [-5.72, -7.43, 13.42], [-4.29, -5.24, 13.9], [-2.86, 0.0, 14.75], [-4.29, -7.9, 15.61], [-5.72, -5.71, 16.09], [-4.29, -6.57, 16.94], [-5.72, -7.43, 17.8], [-4.29, -5.24, 18.28], [-2.86, 0.0, 19.14], [-4.29, -7.9, 19.99], [-5.72, -5.71, 20.47], [-4.29, -6.57, 21.33], [-5.72, -7.43, 22.18], [-4.29, -5.24, 22.66], [-2.86, 0.0, 23.52], [-4.28, -7.9, 24.38], [-5.73, -5.69, 24.9], [-4.32, -6.57, 25.7], [-5.74, -7.55, 26.49], [-4.35, -5.47, 27.2], [-5.69, -8.57, 28.09], [-8.23, -8.19, 29.27], [-2.86, -5.97, 7.17], [-7.16, -6.5, 8.14], [-2.86, -7.58, 8.91], [-7.16, -5.31, 9.54], [-5.72, -0.0, 10.35], [-7.16, -7.91, 11.2], [-2.86, -5.72, 11.71], [-7.16, -6.57, 12.56], [-2.86, -7.43, 13.42], [-7.16, -5.24, 13.9], [-0.0, 0.0, 14.75], [-7.16, -7.9, 15.61], [-2.86, -5.71, 16.09], [-7.16, -6.57, 16.94], [-2.86, -7.43, 17.8], [-7.16, -5.24, 18.28], [-0.0, 0.0, 19.14], [-7.16, -7.9, 19.99], [-2.86, -5.71, 20.47], [-7.16, -6.57, 21.33], [-2.86, -7.43, 22.18], [-7.16, -5.24, 22.66], [-0.0, 0.0, 23.52], [-7.17, -7.9, 24.38], [-2.87, -5.71, 24.92], [-7.15, -6.57, 25.7], [-2.87, -7.47, 26.58], [-7.13, -5.45, 27.2], [-5.69, -0.08, 27.68], [-3.59, -1.66, 30.09], [-1.24, -2.87, 40.82], [-5.12, -3.91, 40.83], [-3.25, -4.93, 40.49], [-5.32, -3.96, 38.53], [-3.41, -4.99, 38.37], [-2.44, -3.1, 38.16], [-3.68, -5.07, 36.19], [-2.7, -3.2, 35.96], [-6.5, -4.25, 35.74], [-2.95, -3.3, 33.76], [-6.76, -4.34, 33.53], [-4.83, -5.35, 33.34], [-6.93, -4.43, 31.26], [-5.04, -5.49, 31.09], [-4.22, -3.53, 30.89], [-5.06, -8.71, 40.82], [-0.35, -0.99, 40.83], [-4.2, -2.01, 40.49], [-0.55, -1.04, 38.53], [-4.36, -2.07, 38.37], [-3.4, -0.18, 38.16], [-4.63, -2.15, 36.19], [-3.66, -0.28, 35.96], [-1.73, -1.32, 35.74], [-3.92, -0.38, 33.77], [-1.97, -1.4, 33.6], [-5.78, -2.47, 33.4], [-2.18, -1.48, 31.47], [-6.05, -2.51, 31.2], [-5.13, -0.67, 30.99], [-6.01, -5.79, 40.82], [-4.17, -6.83, 40.83], [-8.02, -7.85, 40.49], [-4.37, -6.88, 38.53], [-8.18, -7.91, 38.37], [-7.21, -6.02, 38.16], [-2.73, -7.99, 36.19], [-7.47, -6.12, 35.96], [-5.54, -7.17, 35.74], [-7.74, -6.19, 33.76], [-5.8, -7.25, 33.58], [-3.87, -8.28, 33.41], [-6.0, -7.3, 31.49], [-4.18, -8.38, 31.23], [-3.22, -6.58, 30.81]], "relaxed_positions_A": [[-5.73, -1.59, 7.17], [-4.3, -2.12, 8.14], [-5.72, -3.19, 8.91], [-4.29, -0.93, 9.54], [-5.72, -4.38, 10.35], [-4.29, -3.53, 11.2], [-5.73, -1.34, 11.71], [-4.29, -2.19, 12.56], [-5.72, -3.05, 13.42], [-4.29, -0.86, 13.9], [-5.72, -4.38, 14.75], [-4.29, -3.52, 15.61], [-5.72, -1.33, 16.09], [-4.29, -2.19, 16.94], [-5.72, -3.05, 17.8], [-4.29, -0.86, 18.28], [-5.72, -4.38, 19.14], [-4.29, -3.52, 19.99], [-5.72, -1.33, 20.47], [-4.29, -2.19, 21.33], [-5.72, -3.05, 22.18], [-4.29, -0.86, 22.66], [-5.72, -4.38, 23.52], [-4.3, -3.48, 24.32], [-5.75, -1.26, 24.94], [-4.31, -2.21, 25.68], [-5.76, -3.13, 26.46], [-4.33, -1.13, 27.2], [-5.6, -4.44, 27.72], [-4.25, -3.51, 28.65], [-2.86, -1.59, 7.17], [-1.43, -2.12, 8.14], [-2.86, -3.19, 8.91], [-1.43, -0.93, 9.54], [-2.86, -4.38, 10.35], [-1.43, -3.53, 11.2], [-2.86, -1.34, 11.71], [-1.43, -2.19, 12.56], [-2.86, -3.05, 13.42], [-1.43, -0.86, 13.9], [-2.86, -4.38, 14.75], [-1.43, -3.52, 15.61], [-2.86, -1.33, 16.09], [-1.43, -2.19, 16.94], [-2.86, -3.05, 17.8], [-1.43, -0.86, 18.28], [-2.86, -4.38, 19.14], [-1.43, -3.52, 19.99], [-2.86, -1.33, 20.47], [-1.43, -2.19, 21.33], [-2.86, -3.05, 22.18], [-1.43, -0.86, 22.66], [-2.86, -4.38, 23.52], [-1.43, -3.48, 24.31], [-2.88, -1.28, 24.92], [-1.46, -2.23, 25.68], [-2.88, -3.18, 26.41], [-1.51, -1.26, 27.34], [-2.81, -4.39, 27.79], [-7.81, -4.47, 29.72], [-5.73, -5.97, 7.17], [-4.3, -6.5, 8.14], [-5.72, -7.58, 8.91], [-4.29, -5.31, 9.54], [-2.86, -0.0, 10.35], [-4.29, -7.91, 11.2], [-5.73, -5.72, 11.71], [-4.29, -6.57, 12.56], [-5.72, -7.43, 13.42], [-4.29, -5.24, 13.9], [-2.86, 0.0, 14.75], [-4.29, -7.9, 15.61], [-5.72, -5.71, 16.09], [-4.29, -6.57, 16.94], [-5.72, -7.43, 17.8], [-4.29, -5.24, 18.28], [-2.86, 0.0, 19.14], [-4.29, -7.9, 19.99], [-5.72, -5.71, 20.47], [-4.29, -6.57, 21.33], [-5.72, -7.43, 22.18], [-4.29, -5.24, 22.66], [-2.86, 0.0, 23.52], [-4.29, -7.88, 24.36], [-5.69, -5.66, 24.94], [-4.27, -6.61, 25.74], [-5.73, -7.5, 26.56], [-4.23, -5.65, 27.36], [-5.77, -8.88, 27.88], [-6.94, -7.34, 29.79], [-2.86, -5.97, 7.17], [-7.16, -6.5, 8.14], [-2.86, -7.58, 8.91], [-7.16, -5.31, 9.54], [-5.72, -0.0, 10.35], [-7.16, -7.91, 11.2], [-2.86, -5.72, 11.71], [-7.16, -6.57, 12.56], [-2.86, -7.43, 13.42], [-7.16, -5.24, 13.9], [0.0, 0.0, 14.75], [-7.16, -7.9, 15.61], [-2.86, -5.71, 16.09], [-7.16, -6.57, 16.94], [-2.86, -7.43, 17.8], [-7.16, -5.24, 18.28], [0.0, 0.0, 19.14], [-7.16, -7.9, 19.99], [-2.86, -5.71, 20.47], [-7.16, -6.57, 21.33], [-2.86, -7.43, 22.18], [-7.16, -5.24, 22.66], [0.0, 0.0, 23.52], [-7.15, -7.86, 24.35], [-2.85, -5.66, 24.93], [-7.12, -6.59, 25.7], [-2.8, -7.45, 26.55], [-7.09, -5.38, 27.23], [-5.81, -0.16, 27.65], [-3.15, -1.25, 29.77], [-0.75, -2.54, 40.57], [-4.63, -3.57, 40.58], [-2.76, -4.6, 40.24], [-4.84, -3.63, 38.28], [-2.92, -4.66, 38.12], [-1.96, -2.76, 37.91], [-3.19, -4.74, 35.95], [-2.22, -2.87, 35.72], [-6.01, -3.91, 35.49], [-2.47, -2.95, 33.54], [-6.27, -3.99, 33.34], [-4.34, -5.0, 33.13], [-6.51, -4.06, 31.22], [-4.67, -5.13, 30.9], [-3.8, -3.23, 30.58], [-4.57, -8.38, 40.57], [0.14, -0.65, 40.58], [-3.71, -1.68, 40.24], [-0.06, -0.71, 38.28], [-3.87, -1.74, 38.12], [-2.91, 0.16, 37.91], [-4.15, -1.82, 35.95], [-3.17, 0.05, 35.72], [-1.24, -0.99, 35.49], [-3.43, -0.04, 33.53], [-1.5, -1.06, 33.34], [-5.29, -2.11, 33.14], [-1.74, -1.15, 31.2], [-5.66, -2.19, 30.89], [-4.7, -0.32, 30.79], [-5.52, -5.46, 40.57], [-3.68, -6.49, 40.58], [-7.53, -7.52, 40.24], [-3.88, -6.55, 38.28], [-7.69, -7.58, 38.12], [-6.73, -5.68, 37.91], [-2.24, -7.66, 35.95], [-6.99, -5.79, 35.72], [-5.05, -6.83, 35.49], [-7.24, -5.88, 33.53], [-5.31, -6.9, 33.34], [-3.4, -7.94, 33.13], [-5.55, -6.97, 31.21], [-3.74, -8.04, 30.85], [-2.77, -6.18, 30.74]], "largest_force_eV_per_A": 0.092}, "notes_on_the_results": {"warnings": ["The Fermi level has reached r²SCAN's own conduction band, whose carriers hold it back, so the barriers are less sure. The edges are read just behind the relaxed atoms.", "The joined cell has rearranged, moving an atom of O in MnO₂ by 3.3 Å, and another search could end elsewhere.", "The crystals have begun to react or mix, and the values include that. These atoms have lost at least half of their shortest bonds to their own crystal, and are bonded to the other: 3 O of MnO₂ (from Mn to Ta).", "Relaxation hadn't settled in the joined cell (0.09 eV/Å)."]}, "run_times": ["structure search with the learned potential PET-MAD and D3 (165 atoms): 470 s on 16 vCPUs (AMD EPYC).", "r²SCAN+rVV10 potentials and edges of a bulk crystal in our DFT code (6 atoms): 7 s on 16 vCPUs (AMD EPYC).", "HSE06 band edges of a bulk crystal in our DFT code (6 atoms): 12 s on 16 vCPUs (AMD EPYC).", "r²SCAN+rVV10 relaxation of a slab in our DFT code, 5 runs (45 to 165 atoms): 64 to 5,325 s each on 16 vCPUs (AMD EPYC, Intel Xeon).", "r²SCAN+rVV10 single point of a slab in our DFT code, 2 runs (120 to 165 atoms): 192 to 601 s each on 60 vCPUs (AMD EPYC, Intel Xeon).", "r²SCAN+rVV10 single point of a slab in our DFT code (45 atoms): 60 s on 16 vCPUs (Intel Xeon)."]}